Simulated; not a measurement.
{"material": "P6₃/mcm Zr₅Ge₃(10-10) on Pm-3m SrTiO₃(110)", "family": "metals on semiconductors and insulators", "design": {"substrate": "SrTiO3", "film": "Zr5Ge3", "fit": 1}, "method": "One abrupt interface between two stoichiometric slabs in vacuum, at 0 K, with the film strained to the substrate. Indices are on the axes of each space group's standard setting. Each crystal was relaxed beforehand in r²SCAN+rVV10 in VASP. The learned potential PET-MAD ranked its faces and endings, and with D3 chose the arrangement, and but for magnetic metals and some other magnets set the film's thinning and inner displacements and each slab's far face, which DFT holds as they are. r²SCAN+rVV10 in our DFT code (PAW, 480 eV, dipole correction) relaxed up to 6 Å on each side of the interface, and the same atoms of each slab alone, for up to three pairs of endings. The values are those of the pair with the highest work of separation less the cost of its two cuts, which is the potential's less what the bare slabs gain in DFT. Band edges are those of the unstrained bulk crystals in HSE06, plus any spin–orbit shift from r²SCAN in VASP, lined up by the atoms' potentials in each slab's middle, and followed to the interface along any field there.", "check_against_measurements": {"summary": "The barriers were compared with published measurements on 249 pairs, whatever face was measured and with a pair's two barriers related by its measured gap, and were 0.45 eV off for electrons and 0.53 for holes (root mean square), with the largest misses on wide gaps. Their differences between two substrates under one metal beat predicting none, though for electrons only narrowly without the gaps of over 5 eV, but those between two metals on one substrate didn't: they were 0.44 eV off against 0.38, though 70% of those measured at 0.2 eV or more had the right sign. The works were compared with those of 62 pairs, mostly from liquid drops on ceramics or glass and then raised by 28% (the median by which the solid metals' calculated surface energies exceed their liquids' measured surface tensions), and were 0.76 J/m² too high on average, most of all on nitrides, SiC and diamond, and their differences were worse than predicting none (1.04 against 0.54 J/m²). The dipole is unchecked. Where two metals' barriers were calculated to differ by 0.65 eV or more, the measured difference was typically a third of that, so a ranking of metals is the calculation's, and may not hold in real contacts. The 25 electron barriers that were calculated at 0.6 eV or less, with 1.5 eV or more for holes, were 0.5 eV too low on average. About a fifth of the library was added after this comparison: most of its magnets, ordered alloys and semimetals, every crystal of over 24 atoms, and those with Pr, Nd or a noble gas. Eleven electron barriers with those metals, seven of them Cr's, were then 0.77 eV off, or 0.43 without Cr on BN, which was 2.2 eV too low. Three more were stopped unfinished.", "properties": {"electron barrier": {"bar": "missed, with an error in a change of substrate of 0.63 eV, against a bar of 0.40 and 1.31 for predicting no change", "least_change_taken_as_resolved": "0.65 eV"}, "hole barrier": {"bar": "missed, with an error in a change of substrate of 0.80 eV, against a bar of 0.40 and 1.71 for predicting no change", "least_change_taken_as_resolved": "0.8 eV"}}, "failed": {"a barrier's change between two metals on one substrate": "an error of 0.44 eV, against a bar of 0.40 and 0.38 for predicting no change", "work of separation": "an error in a change of 1.04 J/m², against a bar of 0.45 and 0.54 for predicting no change"}}, "known_limit": "Against measurements of liquid metals on crystals with a gap, this method's works of separation did worse than predicting no change. They are those of ideal, clean faces, and can be many times the measured ones, above all on diamond, SiC and nitrides.", "warnings": ["Nothing tests how far the two crystals would react in time, or whether this interface could be grown. Other faces, endings or oxygen contents can give very different values."], "caution": "Some of these results are doubtful; see the notes after them.", "substrate": {"formula": "SrTiO3", "space_group": "Pm-3m", "lattice_lengths_A": [3.902, 3.902, 3.902], "face": "(110)", "cells_in_the_ending": 1, "outer_planes_before_relaxing": "O, SrTiO at 1.4 Å, O₂ at 2.8 Å (the cut goes through a plane of O₂, and leaves it partly filled, with O)", "on_the_relaxed_bare_face": "each element's outermost atom lies at a depth of 0.0 Å for O, 1.0 Å for Ti and 1.0 Å for Sr", "hse06_gap_eV": 3.34, "r2scan_rvv10_gap_without_spin_orbit_coupling_eV": 2.27, "spin_orbit_coupling_included": true, "bare_ionisation_energy_eV": 7.16, "bare_electron_affinity_eV": 3.82}, "film": {"formula": "Zr5Ge3", "space_group": "P6_3/mcm", "lattice_lengths_A": [8.062, 8.062, 5.594], "face": "(10-10)", "cells_in_the_ending": 1, "outer_planes_before_relaxing": "Zr₂, Zr₂ at 0.6 Å, Ge₂ at 0.9 Å, Ge₂ at 2.5 Å", "on_the_relaxed_bare_face": "each element's outermost atom lies at a depth of 0.0 Å for Zr and 0.7 Å for Ge", "note": "The lattice lengths are the unstrained crystal's, and the bare levels the strained film's.", "bare_work_function_eV": 3.87}, "fit": "1 cell of Zr₅Ge₃(10-10) on 2 of SrTiO₃(110), with [0001] along [1-10], in 43.1 Å² and 102 atoms; the film is strained by −1.4% and −3.2% in the plane and +1.8% along its normal", "values": {"electron_barrier_eV": 0.08, "hole_barrier_eV": 3.25, "work_of_separation_J_per_m2": 2.67, "shortest_distance_across_A": 2.1, "interface_dipole_eV": -0.04}, "standard_errors": {"electron_barrier_eV": 0.2, "hole_barrier_eV": 0.2, "interface_dipole_eV": 0.2}, "definitions": {"electron_barrier_eV": "The substrate's conduction edge less the Fermi level.", "hole_barrier_eV": "The Fermi level less the substrate's valence edge.", "work_of_separation_J_per_m2": "The energy to part the interface into two relaxed slabs, with the film still strained.", "shortest_distance_across_A": "The shortest distance between an atom of the substrate and one of the film.", "interface_dipole_eV": "How far joining raises the film's levels against the substrate's, from where a common vacuum level puts them.", "standard_errors": "Rough allowances for tied endings, a field in a slab, charge in r²SCAN's bands or a semimetal's gap on the k-mesh. They aren't statistical, and leave out the method's own error."}, "search": ["the learned potential PET-MAD, with D3's dispersion, relaxed 30 placings of 3 pairs of endings, and has a work of separation of 2.68 J/m² for this one", "SrTiO₃ ends, before relaxing and in one cell of its face, in O, SrTiO at 1.4 Å, O₂ at 2.8 Å (the cut goes through a plane of O₂, and leaves it partly filled, with O)", "Zr₅Ge₃ ends, before relaxing and in one cell of its face, in Zr₂, Zr₂ at 0.6 Å, Ge₂ at 0.9 Å, Ge₂ at 2.5 Å"], "other_endings": ["in the same DFT with Zr₅Ge₃ ending in Zr₂Ge₂, Zr₂ at 1.8 Å, Zr₂ at 2.3 Å, Ge₂ at 2.7 Å, which ranks 0.51 J/m² behind: electron barrier 0.12 eV, hole barrier 3.21 eV, dipole −0.28 eV and work of separation 2.15 J/m², with a bare work function of 3.66 eV for Zr₅Ge₃ and Zr–O nearest across (its joined cell's furthest atom, of O, moved 2.92 Å; less sure, for charge in r²SCAN's own bands and a rearranged joined cell)", "in the same DFT with Zr₅Ge₃ ending in Ge₂, Zr₂ at 0.4 Å, Zr₂ at 0.9 Å, Zr₂Ge₂ at 2.7 Å, which ranks 1.00 J/m² behind: electron barrier 0.17 eV, hole barrier 3.17 eV, dipole +0.39 eV and work of separation 1.51 J/m², with a bare work function of 4.38 eV for Zr₅Ge₃ and Zr–O nearest across (its joined cell's furthest atom, of Zr, moved 0.70 Å; less sure, for charge in r²SCAN's own bands)"], "bonding": "shortest distance across 2.10 Å (Zr–O, the film's atom first); contacts within 1.17 times their covalent radii and 0.7 Å of both atoms' shortest: Zr–O 13.9 per nm² at 2.10–2.30 Å", "structure": {"cell_A": [[0.0, 5.518, 0.0], [-7.804, 0.0, 0.0], [0.0, 0.0, 46.08]], "symbols": "O Sr Ti O O O Sr Ti O O O Sr Ti O O O Sr Ti O O O Sr Ti O O O Sr Ti O O O Sr Ti O O O Sr Ti O O O Sr Ti O O O Sr Ti O O O Sr Ti O O O Sr Ti O O O Sr Ti O O O Sr Ti O O Zr Zr Ge Ge Zr Zr Zr Zr Ge Ge Ge Ge Zr Zr Zr Zr Zr Zr Ge Ge Zr Zr Zr Zr Ge Ge Ge Ge Zr Zr Zr Zr", "substrate_atoms": 70, "positions_from_the_learned_potential_A": [[-1.95, 4.44, 6.69], [-3.9, 0.07, 7.78], [-1.95, 3.03, 7.72], [-3.9, 2.6, 7.6], [-1.95, 1.2, 9.01], [-1.95, 3.96, 9.27], [-3.9, 2.79, 10.55], [-1.95, 0.07, 10.5], [-3.9, 5.5, 10.51], [-1.95, 4.14, 11.89], [-1.95, 1.38, 11.89], [-3.9, 0.0, 13.27], [-1.95, 2.76, 13.27], [-3.9, 2.76, 13.27], [-1.95, 1.38, 14.65], [-1.95, 4.14, 14.65], [-3.9, 2.76, 16.03], [-1.95, 0.0, 16.03], [-3.9, 0.0, 16.03], [-1.95, 4.14, 17.41], [-1.95, 1.38, 17.41], [-3.9, 0.0, 18.79], [-1.95, 2.76, 18.79], [-3.9, 2.76, 18.79], [-1.93, 1.43, 20.25], [-1.96, 4.17, 20.17], [-3.86, 2.76, 21.48], [-1.97, 5.5, 21.54], [-3.91, 0.05, 21.57], [-2.04, 4.08, 22.9], [-1.95, 1.3, 23.1], [-3.86, 0.02, 24.23], [-1.86, 2.77, 24.33], [-3.89, 2.63, 24.56], [-2.16, 4.31, 25.61], [-5.85, 4.44, 6.69], [-7.8, 0.07, 7.78], [-5.85, 3.03, 7.72], [-7.8, 2.6, 7.6], [-5.85, 1.2, 9.01], [-5.85, 3.96, 9.27], [-7.8, 2.79, 10.55], [-5.85, 0.07, 10.5], [-7.8, 5.5, 10.51], [-5.85, 4.14, 11.89], [-5.85, 1.38, 11.89], [0.0, 0.0, 13.27], [-5.85, 2.76, 13.27], [0.0, 2.76, 13.27], [-5.85, 1.38, 14.65], [-5.85, 4.14, 14.65], [0.0, 2.76, 16.03], [-5.85, 0.0, 16.03], [0.0, 0.0, 16.03], [-5.85, 4.14, 17.41], [-5.85, 1.38, 17.41], [0.0, 0.0, 18.79], [-5.85, 2.76, 18.79], [0.0, 2.76, 18.79], [-5.87, 1.39, 20.24], [-5.84, 4.11, 20.25], [-0.04, 2.75, 21.48], [-5.84, 0.0, 21.52], [-7.79, 5.48, 21.61], [-5.75, 4.17, 23.1], [-5.85, 1.31, 23.1], [-0.04, 5.46, 24.13], [-5.86, 2.75, 24.25], [-7.79, 2.81, 24.3], [-5.79, 3.02, 26.16], [-0.61, 2.96, 39.32], [-4.7, 0.2, 39.32], [-5.64, 2.96, 39.39], [-7.47, 0.2, 39.39], [-3.64, 2.96, 37.62], [-1.67, 0.2, 37.62], [-6.56, 4.34, 37.04], [-6.55, 1.58, 37.03], [-4.16, 0.2, 36.65], [-1.15, 2.96, 36.65], [-5.04, 2.96, 35.06], [-0.26, 0.2, 35.06], [-2.65, 4.34, 34.65], [-2.65, 1.58, 34.65], [-5.55, 0.2, 34.13], [-7.56, 2.96, 34.13], [-4.65, 2.96, 32.31], [-0.65, 0.2, 32.31], [-1.79, 2.96, 32.31], [-3.51, 0.2, 32.31], [-7.53, 2.94, 30.56], [-5.54, 0.21, 30.5], [-2.66, 4.35, 29.93], [-2.66, 1.58, 29.98], [-0.25, 0.21, 29.59], [-5.03, 2.95, 29.55], [-1.1, 2.92, 28.07], [-4.2, 0.26, 27.99], [-6.54, 4.36, 27.65], [-6.58, 1.57, 27.56], [-1.66, 0.14, 27.13], [-3.6, 2.97, 26.78]], "relaxed_positions_A": [[-1.95, 4.44, 6.69], [-3.9, 0.07, 7.78], [-1.95, 3.03, 7.72], [-3.9, 2.6, 7.6], [-1.95, 1.2, 9.01], [-1.95, 3.96, 9.27], [-3.9, 2.79, 10.55], [-1.95, 0.07, 10.5], [-3.9, 5.5, 10.51], [-1.95, 4.14, 11.89], [-1.95, 1.38, 11.89], [-3.9, 0.0, 13.27], [-1.95, 2.76, 13.27], [-3.9, 2.76, 13.27], [-1.95, 1.38, 14.65], [-1.95, 4.14, 14.65], [-3.9, 2.76, 16.03], [-1.95, 0.0, 16.03], [-3.9, 0.0, 16.03], [-1.95, 4.14, 17.41], [-1.95, 1.38, 17.41], [-3.9, 0.0, 18.79], [-1.95, 2.76, 18.79], [-3.9, 2.76, 18.79], [-1.93, 1.44, 20.26], [-1.96, 4.18, 20.17], [-3.89, 2.77, 21.49], [-1.96, 5.51, 21.52], [-3.91, 0.06, 21.57], [-2.07, 4.08, 22.92], [-1.94, 1.31, 23.11], [-3.86, 0.03, 24.21], [-1.88, 2.8, 24.3], [-3.9, 2.64, 24.58], [-2.18, 4.3, 25.63], [-5.85, 4.44, 6.69], [-7.8, 0.07, 7.78], [-5.85, 3.03, 7.72], [-7.8, 2.6, 7.6], [-5.85, 1.2, 9.01], [-5.85, 3.96, 9.27], [-7.8, 2.79, 10.55], [-5.85, 0.07, 10.5], [-7.8, 5.5, 10.51], [-5.85, 4.14, 11.89], [-5.85, 1.38, 11.89], [0.0, 0.0, 13.27], [-5.85, 2.76, 13.27], [0.0, 2.76, 13.27], [-5.85, 1.38, 14.65], [-5.85, 4.14, 14.65], [0.0, 2.76, 16.03], [-5.85, 0.0, 16.03], [0.0, 0.0, 16.03], [-5.85, 4.14, 17.41], [-5.85, 1.38, 17.41], [0.0, 0.0, 18.79], [-5.85, 2.76, 18.79], [0.0, 2.76, 18.79], [-5.88, 1.39, 20.23], [-5.84, 4.12, 20.24], [-0.01, 2.75, 21.48], [-5.84, 0.0, 21.53], [-7.8, 5.47, 21.61], [-5.75, 4.14, 23.08], [-5.85, 1.33, 23.08], [-0.05, 5.47, 24.1], [-5.86, 2.74, 24.29], [-7.8, 2.83, 24.3], [-5.76, 2.96, 26.21], [-0.6, 2.93, 39.37], [-4.69, 0.17, 39.37], [-5.64, 2.93, 39.44], [-7.46, 0.17, 39.44], [-3.63, 2.93, 37.67], [-1.66, 0.17, 37.67], [-6.55, 4.31, 37.09], [-6.55, 1.55, 37.09], [-4.15, 0.17, 36.7], [-1.14, 2.93, 36.7], [-5.03, 2.93, 35.12], [-0.25, 0.17, 35.12], [-2.64, 4.31, 34.71], [-2.64, 1.55, 34.71], [-5.54, 0.17, 34.18], [-7.55, 2.93, 34.18], [-4.64, 2.93, 32.36], [-0.64, 0.17, 32.36], [-1.79, 2.93, 32.36], [-3.5, 0.18, 32.36], [-7.52, 2.92, 30.61], [-5.55, 0.17, 30.59], [-2.66, 4.32, 29.98], [-2.65, 1.55, 30.02], [-0.25, 0.16, 29.64], [-5.02, 2.92, 29.59], [-1.1, 2.88, 28.12], [-4.18, 0.24, 28.02], [-6.54, 4.32, 27.67], [-6.58, 1.54, 27.62], [-1.65, 0.11, 27.17], [-3.6, 2.93, 26.8]], "largest_force_eV_per_A": 0.05}, "notes_on_the_results": {"warnings": ["SrTiO₃'s bare levels, and so the dipole, are those of its partly filled plane, and may be far from a real surface's. So may the line-up, where the crystals hardly bond.", "The Fermi level has reached r²SCAN's own conduction band, whose carriers hold it back, so the barriers are less sure. The edges are read just behind the relaxed atoms.", "The joined cell has rearranged, moving an atom of O in SrTiO₃ by 1.3 Å, and another search could end elsewhere."]}, "run_times": ["structure search with the learned potential PET-MAD and D3 (102 atoms): 235 s on 16 vCPUs (AMD EPYC).", "r²SCAN+rVV10 potentials and edges of a bulk crystal in our DFT code (5 atoms): 4 s on 16 vCPUs (AMD EPYC).", "HSE06 band edges of a bulk crystal in our DFT code (5 atoms): 5 s on 16 vCPUs (Intel Xeon).", "r²SCAN+rVV10 relaxation of a slab in our DFT code, 7 runs (32 to 102 atoms): 44 to 335 s each on 16 vCPUs (AMD EPYC, Intel Xeon).", "r²SCAN+rVV10 single point of a slab in our DFT code, 7 runs (32 to 102 atoms): 28 to 284 s each on 16 vCPUs (AMD EPYC, Intel Xeon)."]}